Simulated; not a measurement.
{"formula": "NaRaBO3", "space_group": "C2/m", "property": "effective masses", "method": {"name": "r²SCAN without spin–orbit coupling or phonons, as the bare bands' conductivity masses, averaged over each edge's carriers at 300 K", "program": "The DFT code and BoltzTraP2 26.3.1"}, "notes": ["A carrier's mass is the harmonic mean over directions.", "The distance to the next band is the least at one k-point, among the states within 0.1 eV of the edge.", "The remaining notes are on the crystal's structure and ground state.", "Nearly all the compounds of Ra from which the hull is built are copies of like elements' compounds, so a missing competing phase is likelier than usual.", "The gap in r²SCAN is typically 20 to 30% too narrow, by our tests."], "caution": "Some of these results are doubtful; see the notes after them.", "values": {"electron_mass_mₑ": 0.43, "electron_masses_by_direction_mₑ": {"at 3° from the normal to the ab plane": 0.27, "at 3° from a": 0.58, "along b": 0.63}, "electron_density_of_states_mass_mₑ": 0.45, "effective_density_of_conduction_states_at_300_K_per_cm3": 7.7e+18, "conduction_bottom_at": "Γ", "distance_to_the_next_conduction_band_eV": 1.99, "hole_mass_mₑ": 8.2, "hole_masses_by_direction_mₑ": {"at 6° from [10−1]": 4.7, "along b": 9.2, "at 24° from the normal to the ab plane": 23}, "hole_density_of_states_mass_mₑ": 13, "effective_density_of_valence_states_at_300_K_per_cm3": 1.2e+21, "valence_top_at": "Γ", "distance_to_the_next_valence_band_eV": 0.03}, "structure": {"cell": {"a": 9.785, "b": 5.669, "c": 6.211, "beta": 97.1}, "sites": [["Na", "2a", 0, 0, 0], ["Na", "2c", 0, 0, 0.5], ["Ra", "4i", 0.3345, 0, 0.2536], ["B", "4i", 0.3313, 0, 0.7487], ["O", "4i", 0.1989, 0, 0.8077], ["O", "8j", 0.1022, 0.2888, 0.282]], "relaxed_in": "r²SCAN", "starting_structure": "a guess, made by putting other elements into another crystal's structure, with its cell estimated from like compounds, by learned potentials and a fit to DFT's volumes"}, "ground_state": {"method": "r²SCAN", "program": "dft", "energy_above_hull_meV_per_atom": 0, "magnetic_order": "none"}, "notes_on_the_results": {"on_the_method": {"known_error": "We have no test on bands as narrow as its holes', whose masses depend strongly on the functional, and whose real carriers often hop as small polarons, while in our tests the electrons' masses of 12 semiconductors were 8% off HSE06's."}}, "run_times": {"this_property": ["r²SCAN single point with band energies, 2 runs (12 atoms, 48 k-points): 17 s (bands at 1 k-point) and 24 s (bands at 86 k-points) on 4 vCPUs (Intel Xeon).", "r²SCAN single point with band energies, 4 runs (12 atoms, 48 k-points): from 6 s (bands at 183 k-points) to 27 s (bands at 320 k-points) on 16 vCPUs, summing to 51 s.", "BoltzTraP2, band interpolation and Boltzmann transport (12 atoms, 5 bands, 535 irreducible k-points): 8 s on 4 vCPUs (Intel Xeon).", "Together these used 17 vCPU-minutes."]}}